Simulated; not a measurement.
{"property": "nucleation of a metal on a surface: a small cluster, flat against heaped", "metal": "Ta", "atoms": 6, "substrate": "Mo(110)", "series": ["Ta clusters on Mo(110), by the number of atoms", "Clusters of 6 atoms on Mo(110), by the metal", "Clusters of 6 Ta atoms, by the substrate"], "slab": "The slab was cut from the bulk crystal, and its lowest 48 atoms are held. Its cell has 96 atoms.", "method": "Plane-wave PAW DFT, with a dipole correction, a 3×3 k-mesh and 0.15 eV of Gaussian smearing, from which the energies are extrapolated to none. r²SCAN+rVV10 (cutoff 450 eV) chose the structures. RPBE (420 eV) and PBEsol (420 eV) relaxed those again wherever they give a value, with no wider search. Each of these has its own lattice constant. In the DFT code each final energy had a search for lower electronic states with collinear spins, which doesn't try every magnetic order. There is no spin–orbit, zero-point or thermal term, and no vibrations were calculated. The free atom is in each method's lowest state, which needn't be the real atom's.", "search": "The learned potentials PET-MAD-S v1.6.0 and PET-OMat-S v1.0.0 (with D3) relaxed 200 random, grown and altered starts, and any that split or came within 4.3 Å of its periodic image was dropped. r²SCAN+rVV10 at 450 eV on a 2×2 k-mesh shifted off Γ began to relax 14 of their low structures, and went on with 2, of which 2 had the full settings. A potential also chose some of the relaxations' steps, but every structure here ends on DFT's own forces (at most 0.06 eV/Å, or 0.08 in the other relaxed methods).", "definitions": "A cluster is heaped if an atom sits on top of others, or stands over 1.2 Å above one and clearly further from the slab, so an upright one counts. Any other is called flat, and can be tilted, puckered or even three-dimensional. Either may be a saddle. One under which a bond of the slab has parted counts apart, as reacted. Reactions, alloying and defects weren't searched for. But for their difference, the energies are of the lower of flat and heaped, and a positive binding is a gain.", "known_errors": "This method missed our own marks against measurements. In r²SCAN+rVV10, dimers' binding on metals had a median error of 47% (0.09 eV; always guessing the measured median gives 34%), too strong in 6 of 14, with the right sign in 10 of 11 changes over 0.1 eV. Lone atoms' binding, nearly all on metals, had a median error of 26% (0.53 eV; always guessing the measured median gives 15%), too strong in 21 of 26, with the right sign in 48 of 62 changes over 0.1 eV. Whether the flat cluster of six is the lower gave the observed wetting in 50 of 59 pairs, and wrongly said 'wets' in 9 and 'does not wet' in 0, while guessing that metals alone are wetted gets 50. No nitride, silica or passivated face was among these. A search of twice the effort from another seed, on 25 random pairs of this sort, ended over 0.1 eV lower for 8 of 129 structures and as much higher for 1 (by at most 1.2 eV, or 11% of that one's binding against free atoms). It found 6 forms that the first hadn't, and missed 3. With a denser mesh (and a metal one layer thicker) or a wider sheet, the binding per atom of 12 clusters of four against free atoms moved by at most 0.09 eV (2%). Heaped less flat moved by at most 0.11 eV (10% of its mean size), but for one case whose new search missed the lowest heap, by 2.0 eV.", "energies_eV": {"heaped less flat, for the whole cluster (positive if flat is lower)": {"r²SCAN+rVV10": 1.29, "RPBE": 1.13, "PBEsol": 1.31}, "binding per atom, against lone adatoms": {"r²SCAN+rVV10": 0.73, "RPBE": 0.64, "PBEsol": 0.76}, "binding of the last atom, against a lone adatom": {"r²SCAN+rVV10": 1.17, "RPBE": 1.03, "PBEsol": 1.2}, "energy per atom over the bulk metal": {"r²SCAN+rVV10": 0.5, "RPBE": 0.42, "PBEsol": 0.46}, "binding per atom, against free atoms": {"r²SCAN+rVV10": 7.81, "RPBE": 7.05, "PBEsol": 8.47}, "binding against two clusters, of 4 and 2 atoms": {"r²SCAN+rVV10": 1.2, "RPBE": 0.99, "PBEsol": 1.18}, "binding against two clusters, of 3 and 3 atoms": {"r²SCAN+rVV10": 1.36, "RPBE": 1.21, "PBEsol": 1.44}}, "agreement_on_the_sign": {"heaped less flat, for the whole cluster (positive if flat is lower)": "all 3 methods agree", "binding per atom, against lone adatoms": "all 3 methods agree"}, "structures_in_r²SCAN+rVV10": {"surface_cell_ang": [[10.89, -7.7], [7.26, 10.27]], "flat": {"shape": "planar", "raised_atoms": 0, "distances_between_neighbours_ang": [2.72, 2.72, 2.75, 2.75, 2.79, 2.79, 2.81, 3.08, 3.08], "each_atom's_nearest_in_the_slab_ang": ["Mo 2.62, Mo 2.66", "Mo 2.52, Mo 2.57", "Mo 2.58, Mo 2.63", "Mo 2.62, Mo 2.66", "Mo 2.52, Mo 2.57", "Mo 2.58, Mo 2.63"], "heights_over_the_clean_slab's_highest_atom_but_H_ang": [2.17, 2.07, 2.1, 2.17, 2.07, 2.1], "largest_move_of_a_slab_atom_but_H_ang": 0.09, "bader_charge_e": 0.79, "atoms'_Hirshfeld_moments_muB": [0.3, 0.0, 0.2, 0.3, 0.0, 0.2], "moment_of_the_cell_muB": 1.1, "work_function_eV": 3.93, "binding_within_the_cluster_lifted_off_and_frozen_eV": 19.75, "binding_of_that_frozen_cluster_to_the_slab_eV": 27.09, "distance_to_its_periodic_image_ang": 6.7, "atoms_from_its_middle_ang": ["Ta 0.54 -1.30 0.06", "Ta 3.25 -1.30 -0.04", "Ta 2.24 1.26 -0.02", "Ta -0.54 1.30 0.06", "Ta -3.25 1.30 -0.04", "Ta -2.24 -1.26 -0.02"], "nearest_slab_atoms_ang": ["Mo 4.09 0.01 -2.02", "Mo -4.09 -0.01 -2.02", "Mo -2.30 2.60 -2.04", "Mo 2.30 -2.60 -2.04", "Mo -1.35 0.01 -2.07", "Mo 1.35 -0.01 -2.07", "Mo 3.18 2.57 -2.10", "Mo -3.18 -2.57 -2.10", "Mo 0.45 2.61 -2.04", "Mo -0.45 -2.61 -2.04", "Mo -5.03 2.61 -2.06", "Mo 5.03 -2.61 -2.06"]}, "heaped": {"shape": "three-dimensional", "raised_atoms": 1, "distances_between_neighbours_ang": [2.65, 2.69, 2.69, 2.74, 2.74, 2.8, 2.82, 2.82, 2.9, 2.9], "each_atom's_nearest_in_the_slab_ang": ["Mo 3.18", "Mo 2.61, Mo 2.61, Mo 2.96", "Mo 2.58, Mo 2.59", "Mo 2.61, Mo 2.61, Mo 2.96", "Mo 2.60, Mo 2.63", "Mo 2.60, Mo 2.63"], "heights_over_the_clean_slab's_highest_atom_but_H_ang": [3.32, 2.11, 2.11, 2.11, 2.14, 2.14], "largest_move_of_a_slab_atom_but_H_ang": 0.23, "bader_charge_e": 0.97, "atoms'_Hirshfeld_moments_muB": [0.0, 0.0, 0.0, 0.0, 0.0, 0.0], "moment_of_the_cell_muB": 0.0, "work_function_eV": 3.91, "binding_within_the_cluster_lifted_off_and_frozen_eV": 22.3, "binding_of_that_frozen_cluster_to_the_slab_eV": 23.25, "distance_to_its_periodic_image_ang": 8.4, "atoms_from_its_middle_ang": ["Ta 0.02 0.03 1.00", "Ta 2.34 -0.78 -0.21", "Ta 1.38 1.96 -0.21", "Ta -1.51 1.95 -0.21", "Ta -2.26 -0.77 -0.18", "Ta 0.03 -2.39 -0.18"], "nearest_slab_atoms_ang": ["Mo 0.38 0.53 -2.12", "Mo 2.25 3.18 -2.32", "Mo -2.33 0.67 -2.34", "Mo 1.41 -1.97 -2.34", "Mo 3.19 0.62 -2.24", "Mo -0.48 3.22 -2.24", "Mo -1.44 -2.04 -2.34", "Mo 4.14 -1.94 -2.27", "Mo -3.20 3.25 -2.27", "Mo -4.14 -1.92 -2.28", "Mo -0.43 -4.54 -2.28"]}}, "lone_adatom": {"binding_against_the_free_atom_eV": {"r²SCAN+rVV10": 7.08, "RPBE": 6.41, "PBEsol": 7.71}, "in_r²SCAN+rVV10": {"each_atom's_nearest_in_the_slab_ang": ["Mo 2.48, Mo 2.48, Mo 2.81, Mo 2.81"], "heights_over_the_clean_slab's_highest_atom_but_H_ang": [1.88], "largest_move_of_a_slab_atom_but_H_ang": 0.12, "bader_charge_e": 0.25, "atoms'_Hirshfeld_moments_muB": [0.0], "moment_of_the_cell_muB": 0.0, "work_function_eV": 4.4}}, "free_atom's_unpaired_electrons": {"r²SCAN+rVV10": 3.0, "RPBE": 3.0, "PBEsol": 3.0}, "bulk_metal_cohesive_energy_eV": {"r²SCAN+rVV10": 8.31, "RPBE": 7.48, "PBEsol": 8.93}, "clean_slab_in_r²SCAN+rVV10": {"work_function_eV": 4.75}, "other_runs": "Those of the lone adatom, the clean slab and the other references are in this pair's record of two atoms, and each smaller cluster's in its own.", "run_times": ["search for a cluster's structures on the learned potential PET-MAD-S v1.6.0 (102 atoms): 505 s on 8 vCPUs (AMD EPYC).", "search for a cluster's structures on the learned potential PET-OMat-S v1.0.0 (102 atoms): 246 s on 8 vCPUs (Intel Xeon).", "r²SCAN+rVV10 points of a first look at a cluster (first steps chosen on PET-MAD-S v1.6.0, corrected to them), in the DFT code, 8 runs (102 atoms): 239 to 878 s each on 8 vCPUs (AMD EPYC, AMD EPYC 9755, Intel Xeon).", "r²SCAN+rVV10 points of a first look at a cluster (first steps chosen on PET-OMat-S v1.0.0, corrected to them), in the DFT code, 6 runs (102 atoms): 196 to 708 s each on 8 vCPUs (AMD EPYC, AMD EPYC 9755, Intel Xeon).", "r²SCAN+rVV10 points that relax a cluster (first steps chosen on PET-MAD-S v1.6.0, corrected to them), in the DFT code (102 atoms): 197 s on 8 vCPUs (Intel Xeon).", "r²SCAN+rVV10 points that relax a cluster, with the search for lower states (first steps chosen on PET-MAD-S v1.6.0, corrected to them), in the DFT code (102 atoms): 4,580 s on 32 vCPUs (AMD EPYC 9755).", "r²SCAN+rVV10 points that relax a cluster, with the search for lower states (first steps chosen on PET-OMat-S v1.0.0, corrected to them), in the DFT code (102 atoms): 1,586 s on 32 vCPUs (AMD EPYC 9755).", "RPBE points that relax a cluster, with the search for lower states (first steps chosen on PET-MAD-S v1.6.0, corrected to them), in the DFT code (102 atoms): 576 s on 32 vCPUs (AMD EPYC).", "PBEsol points that relax a cluster, with the search for lower states (first steps chosen on PET-MAD-S v1.6.0, corrected to them), in the DFT code (102 atoms): 870 s on 32 vCPUs (Intel Xeon).", "r²SCAN+rVV10 single points of a cluster lifted off its slab, with the search for lower states, in the DFT code, 2 runs (6 atoms): 1,651 to 1,913 s each on 8 vCPUs (AMD EPYC 9755).", "RPBE points that relax a cluster, with the search for lower states (first steps chosen on PET-OMat-S v1.0.0, corrected to them), in the DFT code (102 atoms): 720 s on 32 vCPUs (Intel Xeon).", "PBEsol points that relax a cluster, with the search for lower states (first steps chosen on PET-OMat-S v1.0.0, corrected to them), in the DFT code (102 atoms): 1,418 s on 32 vCPUs (Intel Xeon)."]}